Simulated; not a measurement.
{"property": "local vibrational modes of a defect", "host": "β-Ga₂O₃", "formula": "Ga2O3", "defect": "C on a site of O paired with Si on a site of Ga", "symbol": "C_O–Si_Ga", "charge": "-1", "space_group_of_the_host": "C2/m", "series": ["Local modes of C on a site of O paired with another defect, in β-Ga₂O₃", "Local modes of C_O–Si_Ga in β-Ga₂O₃, by charge", "Local modes of C_O–Si_Ga(-1) across hosts"], "method": "Every value is calculated by DFT, and not measured, in the plane-wave PAW program VASP 6.6.1, and is in the meta-GGA r²SCAN unless it's under another method's name. The cell has 80 sites, on the lattice of r²SCAN in our DFT code, with one mean-value k-point, a cutoff of 500 eV and the PAW files C_GW_new, Ga_d_GW, O_GW_new and Si. Its charge has a uniform background, and its forces no correction for that. Each run began with a rough one in PBEsol, from neutral atoms, whose mismatch in charge can set off a BRMIX warning there. The form and spin that it starts from were the lowest at this charge in HSE06, in a search of many sites, shapes and spins in our DFT code, on an earlier build, in which this charge is stable for some Fermi levels. That leaves out states whose carrier spreads into the host's bands. Such a search misses a lower form in about 4% of cases. r²SCAN relaxed that start, and moved each light atom (Si#2 and C#1) by ±0.02 Å along three axes. The other force constants began as the perfect supercell's in r²SCAN, with guessed springs for new bonds. Those that a local mode needs were then calculated, by further moves along it, until at least 95% of it lay along calculated moves. That analysis is by our own code. To compare methods, the screened hybrid HSE06 and the GGAs PBEsol and RPBE were each set to relax the defect in that cell, and to move it there along the highest of those modes, up to three (only the highest of a degenerate set), allowing for a small change in their shape. All keep that one lattice. Each method's own would change its values. There is no dispersion term, spin–orbit coupling, temperature or zero-point expansion of the lattice.", "lab_check": "For modes of heavier atoms, r²SCAN passed a check against 45 measured lines in semiconductors, with none in an oxide. It found no mode for one. Its harmonic values of the rest were 2.0% off on average and 9% at worst, and its changes between defects in one host were 8% off, with the right sign in 269 of the 270 that were over 3%. HSE06 was about 2% off, and PBEsol and RPBE 3 to 4% too low. Over both H and heavier atoms, 45 isotope shifts were 4.6% off. Most of the measured lines were read in abstracts, reviews and tables, and no mode in a gap of the host's bands was among them.", "known_error": "In 95 defects in oxides, nitrides and other crystals with wide gaps, a cell of about twice this size changed local modes by 0.5% on average and 2.6% at most, but for one that relaxed otherwise. A 2×2×2 k-mesh changed those of about 120 defects by 0.2% on average and 3% at most. Harder PAW files at 950 eV changed 115 defects' modes by 0.5% on average and 7% at most. Moving every atom changed three defects' by at most 0.2%. A mode near a band's edge can count as local in one cell and not in another, and one can be missed if it's weakly localised, above all in a gap, or if it lies mostly on a displaced neighbour. Under 1,000 cm⁻¹ HSE06's values, which come from its forces, are now and then rough. ", "definitions": "A local mode here lies outside the perfect crystal's phonon bands (over 1% above their top, or in a gap and 2.5% clear of them), and has at least 30% of its kinetic energy on the light atoms and their neighbours. The defect's other atoms may have modes of their own, which are given apart, and only where they were calculated and lie over 2% above the bands. The point group is that of the atoms within about 3 Å of the defect, to 0.05 Å. Modes that it makes degenerate are given as one, at their mean, since the cell's shape and its k-points can split them, and can lower the point group too. Wavenumbers are harmonic unless they're called anharmonic, and are for each element's commonest isotope. Whether a mode shows in infrared absorption or Raman scattering isn't calculated. A light atom's force constants and own wavenumbers are with every other atom held, along its three principal axes, and aren't lines of a spectrum. Its quartiles are those of the wavenumbers among which its kinetic energy along that axis is shared once all atoms move. Inside the host's bands these are rough, since they rest mostly on the perfect crystal's force constants, and are no sharp lines. A small v is a vacancy.", "structure_in_r²SCAN": {"shape": "One C lies on a 4-fold site of O, with 1 Si at 1.76 Å and 3 Ga at 1.95 to 2.00 Å. One Si lies on a 4-fold site of Ga, with 3 O at 1.69 Å and 1 C at 1.76 Å. Those two atoms are 1.76 Å apart.", "point_group": "Cs", "atoms_Å": {"C#1": "0.000 0.000 0.000", "Si#2": "1.280 0.006 -1.212", "O#3": "0.913 0.005 -2.858", "O#4": "2.237 -1.376 -1.029", "O#5": "2.246 1.384 -1.022", "Ga#6": "-1.822 0.005 -0.697", "Ga#7": "-0.201 1.433 1.368", "Ga#8": "-0.200 -1.440 1.373", "O#9": "-1.650 1.602 -1.844"}, "largest_force_left_eV/Å": 0.002}, "electrons_in_r²SCAN": {"net_spin_μB": 0, "least_gap_within_one_spin_at_the_k_point_eV": 2.57, "energies_of_other_net_spins_above_it_unrelaxed_eV": {"2 μB": 2.8}}, "top_of_the_host's_phonon_bands_in_r²SCAN": "809 cm⁻¹, from the force constants of a perfect cell of 170 sites. Those lack the long-range field of the longest longitudinal optical waves, which may lie higher, or in a gap. Without that field a gap among the optical bands can also close, and a mode in it then isn't listed.", "local_modes": [{"r²SCAN_wavenumber_cm⁻¹": 1010, "degeneracy": 1, "lies": "25% above the host's phonon bands", "motion": "It's shared by C#1 and Si#2.", "shares_of_its_kinetic_energy": {"C#1": 0.79, "Si#2": 0.16}, "moves_for_a_longest_of_1": {"C#1": "-0.75 0.01 0.66", "Si#2": "0.21 0.00 -0.21"}, "changes_of_bonds_with_those_moves": {"Si#2–O#3": -0.19, "C#1–Si#2": 1.29, "C#1–Ga#6": -0.48, "C#1–Ga#7": -0.55, "C#1–Ga#8": -0.54}, "isotopes_in_r²SCAN": [{"change": "³⁰Si in place of ²⁸Si at Si#2", "wavenumber_cm⁻¹": 1005, "shift_cm⁻¹": -5.3}, {"change": "¹³C in place of ¹²C at C#1", "wavenumber_cm⁻¹": 979, "shift_cm⁻¹": -31.1}], "by_method_cm⁻¹": {"r²SCAN": 1010, "HSE06": 1011, "PBEsol": 986, "RPBE": 1015}, "methods'_range_as_%_of_their_mean": 2.9}, {"r²SCAN_wavenumber_cm⁻¹": 817, "degeneracy": 1, "lies": "1% above the host's phonon bands, but so near them that the longest longitudinal optical waves, which the cell lacks, may reach it", "shares_of_its_kinetic_energy": {"O#3": 0.35, "Si#2": 0.12, "O#9": 0.07, "O#5": 0.05, "C#1": 0.03}, "moves_for_a_longest_of_1": {"C#1": "-0.28 -0.01 0.17", "Si#2": "0.05 -0.14 0.41", "O#3": "-0.15 0.02 -0.99", "O#4": "0.02 -0.05 -0.02", "O#5": "0.20 0.33 0.01", "O#9": "-0.06 -0.03 -0.43"}, "changes_of_bonds_with_those_moves": {"Si#2–O#3": 1.41, "Si#2–O#4": -0.14, "Si#2–O#5": 0.43, "C#1–Ga#6": -0.25, "C#1–Ga#7": -0.17, "C#1–Ga#8": -0.18}, "isotopes_in_r²SCAN": [{"change": "³⁰Si in place of ²⁸Si at Si#2", "no_value": "It then mixes with other modes, or no longer counts as local."}, {"change": "¹³C in place of ¹²C at C#1", "no_value": "It then mixes with other modes, or no longer counts as local."}, {"change": "¹⁸O in place of ¹⁶O at O#3", "no_value": "It then mixes with other modes, or no longer counts as local."}], "by_method_cm⁻¹": {"r²SCAN": 817, "HSE06": 821, "PBEsol": 790, "RPBE": 803}, "methods'_range_as_%_of_their_mean": 3.9}], "light_atoms_in_r²SCAN": [{"atom": "Si#2", "neighbours_Å": {"O#3": 1.687, "O#4": 1.691, "O#5": 1.693, "C#1": 1.763}, "principal_axes": [{"axis": "-0.62 0.00 0.79", "force_constant_eV/Å²": 38.4, "own_wavenumber_cm⁻¹": 611, "quartiles_cm⁻¹": [390, 480, 770]}, {"axis": "-0.01 1.00 -0.01", "force_constant_eV/Å²": 35.1, "own_wavenumber_cm⁻¹": 584, "quartiles_cm⁻¹": [410, 470, 810]}, {"axis": "0.79 0.01 0.62", "force_constant_eV/Å²": 30.4, "own_wavenumber_cm⁻¹": 543, "quartiles_cm⁻¹": [300, 420, 750]}]}, {"atom": "C#1", "neighbours_Å": {"Si#2": 1.763, "Ga#6": 1.951, "Ga#7": 1.991, "Ga#8": 2.0}, "principal_axes": [{"axis": "-0.75 0.01 0.66", "force_constant_eV/Å²": 38.2, "own_wavenumber_cm⁻¹": 930, "quartiles_cm⁻¹": [1010, 1010, 1010]}, {"axis": "0.66 0.04 0.75", "force_constant_eV/Å²": 20.9, "own_wavenumber_cm⁻¹": 688, "quartiles_cm⁻¹": [680, 710, 760]}, {"axis": "0.02 -1.00 0.03", "force_constant_eV/Å²": 17.2, "own_wavenumber_cm⁻¹": 625, "quartiles_cm⁻¹": [570, 660, 680]}]}], "bonds_by_method_Å": {"mean from Si#2 to O#3, O#4 and O#5": {"r²SCAN": 1.69, "HSE06": 1.687, "PBEsol": 1.698, "RPBE": 1.694}, "C#1–Si#2": {"r²SCAN": 1.763, "HSE06": 1.767, "PBEsol": 1.772, "RPBE": 1.76}}, "host_crystal": {"primitive_cell_Å": ["0.0000 3.0398 0.0000", "-1.3888 0.0000 5.6410", "6.1283 -1.5199 0.0022"], "supercell_matrices": {"80 sites": [[-1, 1, -1], [2, 0, -1], [-3, -1, -1]]}}, "run_times": ["r²SCAN relaxation, force constants and local modes, in VASP, in the small cell (80 atoms): 6,899 s on 16 vCPUs (AMD EPYC).", "HSE06 relaxation and displacements, in VASP, in the small cell (80 atoms): 2,555 s on 32 vCPUs (AMD EPYC).", "PBEsol relaxation and displacements, in VASP, in the small cell (80 atoms): 885 s on 16 vCPUs (AMD EPYC).", "RPBE relaxation and displacements, in VASP, in the small cell (80 atoms): 640 s on 16 vCPUs (Intel Xeon).", "r²SCAN single point at another spin, in VASP, in the small cell (80 atoms): 271 s on 16 vCPUs (AMD EPYC)."]}